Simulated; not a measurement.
{"series": "On the (111) face of a bixbyite oxide, BBr₃ hands one Br to a metal atom, while the rest of it bonds to an O atom", "what_changes": "the compound", "about": "These values are gathered from the members' own records, and the series may have further members that aren't given here. A pair of members is compared in the methods that have both. The methods disagree on it if two put it in opposite orders, each by more than any stated margin, and it's otherwise too close to tell if one is within that margin. Signs are counted likewise. A percentage is null where the mean size is within the margin. Agreement between methods doesn't show that they're right.", "quantities": [{"quantity": "the reaction energy, in eV", "methods_and_checks": ["A model of a step in thermal atomic layer etching. Materials and reagents are varied systematically, so this pair needn't be a known or workable etch. A star marks what is bound to the surface. Each gas is the one written molecule, though some would condense or form dimers, as those of Al and Ga do strongly. Plane-wave PAW DFT on slabs in the DFT code, with no zero-point terms. A learned potential proposed the structures, r²SCAN+rVV10 converged them, and any other method is a single point on those. This sort of step hasn't been checked against measurements on surfaces. RPBE has no dispersion term, so can put a state that dispersion binds, as it does a large adsorbed molecule, far too high. The methods' agreement is therefore also counted without it. A search with twice the effort and another seed led DFT to a highest saddle or a product over 0.1 eV lower in 8 of 28 repeated cases (by up to 1.19 eV), and to another sort of outcome in 3. On bare oxides alone, it found a lower one in 4 of 7. Products in which the halogen has also taken the site of one of the surface's O weren't sought, so the series leave out the few that turned up. "], "members": [{"member": "In₂O₃", "note": "O* + BBr₃ → O–BBr₂* + Br*. It's to the lowest product that was found, and not the path's own. In that product the ligand is mainly on another metal atom than the reacting one. Its own record lists a doubt.", "r²SCAN+rVV10": -3.92, "HSE06-D3(BJ)": -4.08, "rev-vdW-DF2": -3.41, "RPBE": -2.34}, {"member": "Y₂O₃", "note": "O* + BBr₃ → O–BBr₂* + Br*. It's to the lowest product that was found, and not the path's own. In that product the ligand is mainly on another metal atom than the reacting one. Its own record lists a doubt.", "r²SCAN+rVV10": -4.46, "HSE06-D3(BJ)": -4.71, "rev-vdW-DF2": -4.02, "RPBE": -3.05, "ωB97M-V": -4.62}], "agreement": {"margin": 0.03, "all methods but RPBE": {"on_each_member's_sign": {"agree": 2, "disagree": 0}, "on_each_pair's_order": {"agree": 1, "disagree": 0}}, "all methods": {"on_each_member's_sign": {"agree": 2, "disagree": 0}, "on_each_pair's_order": {"agree": 1, "disagree": 0}}, "HSE06-D3(BJ) against r²SCAN+rVV10": {"on_each_member's_sign": {"agree": 2, "disagree": 0}, "on_each_pair's_order": {"agree": 1, "disagree": 0}, "mean_difference": -0.205, "mean_absolute_difference_as_percent_of_the_mean_size": 4.9, "mean_absolute_difference_in_changes_between_members_as_percent_of_their_mean_size": 16.7}, "rev-vdW-DF2 against r²SCAN+rVV10": {"on_each_member's_sign": {"agree": 2, "disagree": 0}, "on_each_pair's_order": {"agree": 1, "disagree": 0}, "mean_difference": 0.475, "mean_absolute_difference_as_percent_of_the_mean_size": 11.3, "mean_absolute_difference_in_changes_between_members_as_percent_of_their_mean_size": 13.0}, "RPBE against r²SCAN+rVV10": {"on_each_member's_sign": {"agree": 2, "disagree": 0}, "on_each_pair's_order": {"agree": 1, "disagree": 0}, "mean_difference": 1.5, "mean_absolute_difference_as_percent_of_the_mean_size": 35.7, "mean_absolute_difference_in_changes_between_members_as_percent_of_their_mean_size": 31.5}}}]}